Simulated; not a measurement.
{"material": "amorphous La₄₀Si₃₇Y₁₇Ti₆ oxynitride with 31% N", "family": "silicate, aluminate and oxynitride glasses", "design": {"Al": 0, "Mg": 0, "Sr": 0, "La": 40, "Y": 17, "Sc": 0, "Ta": 0, "Ti": 6, "nitrogen": 31}, "nominal_atomic_percent": {"La": 16.1, "Si": 14.89, "Y": 6.84, "Ti": 2.42, "O": 41.23, "N": 18.52}, "method": "One small cell of this glass, which a learned potential quenched from the melt. r²SCAN in the DFT code relaxed the atoms without spin, in a cell whose volume the potential had set, and HSE06 was run on the result. A gap lies between a cell's highest filled and lowest empty levels at Γ, so tail and defect states count. The formation energy is from the elements' crystals and O₂ and N₂ molecules, with no correction. The quench is many orders of magnitude faster than any real melt's, and the glass has no hydrogen or pores, so a deposited film may be denser or lighter. This composition may crystallise, unmix or lose nitrogen when it is really melted.", "check_against_measurements": "None of these values has been checked against measurements.", "atoms_in_the_cell": {"La": 13, "N": 15, "O": 34, "Si": 12, "Ti": 2, "Y": 6}, "shows_crystalline_order": false, "formation_energy_ev_per_atom": -2.787, "r2scan_gap_ev": 2.522, "hse06_gap_ev": 3.513, "relaxation": {"converged": true, "steps": 16, "energy_change_ev": -0.245, "largest_force_left_ev_per_angstrom": 0.055}, "structure_from_the_learned_potential": {"cubic_cell_side_angstrom": 10.606, "positions_angstrom": {"La": [[5.791, 9.476, 2.982], [6.076, 5.38, 3.439], [9.605, 8.971, 0.494], [5.489, 7.597, 6.441], [9.112, 4.701, 0.958], [3.909, 2.573, 2.029], [1.701, 5.397, 2.845], [9.087, 8.237, 4.841], [1.837, 9.373, 2.817], [6.524, 7.533, 9.935], [9.558, 6.574, 8.249], [9.776, 4.12, 5.115], [3.355, 4.195, 5.904]], "N": [[2.437, 1.785, 9.522], [7.376, 3.169, 9.614], [2.613, 0.322, 7.336], [7.311, 0.704, 3.615], [2.254, 6.348, 7.667], [10.394, 6.624, 6.07], [9.331, 9.787, 6.514], [2.943, 6.729, 10.458], [0.946, 0.467, 5.108], [10.3, 2.017, 2.921], [3.81, 10.049, 4.911], [4.539, 3.422, 10.336], [0.005, 1.406, 7.739], [6.536, 9.531, 7.043], [9.062, 1.817, 5.49]], "O": [[9.947, 5.295, 3.051], [6.722, 7.694, 4.254], [6.697, 4.58, 1.231], [9.026, 0.727, 0.881], [4.787, 5.872, 8.548], [1.873, 3.275, 7.49], [5.356, 7.028, 1.377], [10.22, 3.083, 9.959], [0.736, 8.186, 9.5], [4.577, 2.701, 7.751], [8.819, 4.09, 7.492], [0.774, 7.435, 1.43], [4.874, 0.659, 9.373], [6.246, 2.096, 5.806], [3.136, 7.29, 2.644], [6.128, 2.015, 1.18], [9.807, 9.543, 2.952], [1.19, 10.23, 0.661], [8.023, 0.862, 8.366], [1.679, 8.574, 5.871], [2.225, 6.073, 5.041], [8.37, 8.987, 8.988], [1.892, 3.615, 1.196], [4.065, 8.354, 8.574], [6.97, 9.391, 0.903], [8.556, 6.73, 0.033], [1.504, 3.215, 4.521], [0.476, 5.629, 10.127], [2.184, 1.186, 2.816], [3.778, 9.158, 1.013], [7.607, 3.574, 4.154], [5.495, 5.236, 5.807], [7.271, 6.492, 7.79], [4.018, 4.283, 3.438]], "Si": [[1.226, 7.03, 10.52], [7.514, 2.006, 4.78], [1.476, 6.932, 6.235], [3.833, 7.513, 1.195], [1.06, 1.747, 3.916], [1.669, 1.681, 7.906], [8.059, 9.942, 7.646], [6.205, 3.39, 0.22], [2.338, 10.139, 5.822], [3.469, 6.828, 8.722], [4.165, 2.154, 9.257], [10.093, 0.699, 6.239]], "Ti": [[8.999, 0.664, 2.777], [9.058, 2.597, 8.575]], "Y": [[5.02, 0.564, 6.741], [0.635, 1.711, 0.78], [7.036, 0.645, 10.356], [6.45, 4.364, 7.672], [2.113, 4.189, 9.635], [2.792, 9.969, 9.613]]}}, "structure_relaxed_by_dft": {"cubic_cell_side_angstrom": 10.606, "positions_angstrom": {"La": [[5.793, 9.488, 2.979], [6.076, 5.401, 3.437], [9.519, 8.991, 0.595], [5.381, 7.643, 6.391], [9.071, 4.689, 0.912], [3.92, 2.586, 2.022], [1.709, 5.386, 2.832], [9.011, 8.173, 4.9], [1.791, 9.357, 2.798], [6.517, 7.545, 9.857], [9.603, 6.692, 8.253], [9.826, 4.009, 5.042], [3.366, 4.172, 5.951]], "N": [[2.389, 1.8, 9.529], [7.363, 3.207, 9.583], [2.592, 0.344, 7.342], [7.183, 0.763, 3.563], [2.303, 6.305, 7.672], [10.425, 6.606, 6.058], [9.369, 9.745, 6.563], [2.919, 6.74, 10.487], [1.004, 0.383, 5.068], [10.416, 2.009, 2.91], [3.926, 10.005, 5.031], [4.477, 3.448, 10.32], [10.577, 1.488, 7.596], [6.568, 9.471, 7.124], [9.082, 1.6, 5.206]], "O": [[9.941, 5.234, 3.008], [6.679, 7.684, 4.243], [6.641, 4.602, 1.213], [9.017, 0.757, 0.996], [4.854, 5.978, 8.603], [1.855, 3.311, 7.529], [5.351, 7.086, 1.343], [10.232, 3.101, 9.894], [0.738, 8.22, 9.529], [4.545, 2.72, 7.75], [8.788, 3.951, 7.352], [0.75, 7.442, 1.46], [4.862, 0.695, 9.381], [6.335, 2.129, 5.936], [3.146, 7.324, 2.663], [6.096, 2.061, 1.138], [9.716, 9.549, 3.048], [1.124, 10.232, 0.686], [8.049, 0.853, 8.379], [1.795, 8.532, 5.924], [2.248, 6.041, 5.042], [8.43, 8.986, 9.038], [1.889, 3.645, 1.204], [3.976, 8.396, 8.597], [6.952, 9.4, 0.888], [8.531, 6.74, 0.045], [1.604, 3.143, 4.524], [0.455, 5.669, 10.132], [2.281, 1.122, 2.804], [3.709, 9.177, 1.012], [7.603, 3.567, 4.197], [5.47, 5.278, 5.786], [7.355, 6.467, 7.723], [4.041, 4.329, 3.399]], "Si": [[1.208, 7.06, 10.548], [7.46, 1.985, 4.771], [1.505, 6.903, 6.238], [3.823, 7.537, 1.204], [1.156, 1.693, 3.898], [1.644, 1.7, 7.897], [8.102, 9.916, 7.692], [6.163, 3.433, 0.17], [2.41, 10.11, 5.848], [3.477, 6.846, 8.753], [4.116, 2.169, 9.247], [10.124, 0.625, 6.148]], "Ti": [[9.013, 0.716, 2.951], [9.072, 2.576, 8.538]], "Y": [[5.078, 0.562, 6.819], [0.6, 1.717, 0.797], [7.037, 0.679, 10.388], [6.523, 4.355, 7.564], [2.078, 4.21, 9.643], [2.7, 9.97, 9.619]]}}, "run_times": ["a learned potential's quench at 7 K/ps in LAMMPS, 4 melts to a run, 4 runs (400 atoms): 3,181 to 3,500 s each on 4 vCPUs (AMD EPYC).", "a learned potential's quench of 6 small cells in LAMMPS (82 atoms): 276 s on 4 vCPUs (AMD EPYC).", "r²SCAN relaxation, 6 runs (77 to 82 atoms): 40 to 216 s each on 16 vCPUs (AMD EPYC).", "r²SCAN single point, 6 runs (77 to 82 atoms): 9 to 20 s each on 16 vCPUs (AMD EPYC, Intel Xeon).", "HSE06 single point, 6 runs (77 to 82 atoms): 18 to 36 s each on 16 vCPUs (AMD EPYC, Intel Xeon)."]}